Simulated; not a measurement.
{"film": "amorphous In–Si oxide (In:Si = 5:1)", "defect": "an oxygen vacancy", "series": "Oxygen vacancies in amorphous In–Si oxide (In:Si = 5:1), from site to site", "method": "Plane-wave PAW DFT in our DFT code, at the one k-point (¼, ¼, ¼) and at the film's own fixed lattice. r²SCAN found the structures, with the middle of a smooth cutoff at 330 eV in the searches and then at 540 eV. HSE06, DD-PBE0 and HISS are single points at those structures, at 510 eV. DD-PBE0 has 1/ε∞ = 0.274 of exact exchange, by the film's calculated ε∞, and HISS is a double range-separated hybrid. An even number of electrons was relaxed without spin, and then tested for a lower magnetic state in r²SCAN, but in the hybrids only at saddles with a narrow gap. \"HSE06, relaxed\" is no single point, but has each structure converged again in HSE06. At each charge DFT relaxed starting structures about the site, and for a full shell that stayed there a learned potential proposed more. The lowest form at the site was taken, which needn't be the lowest in the cell. Where hops were searched, it then settled, step by step, into any lower minimum that it reaches with its electrons kept, either over less than 0.2 eV or, if that minimum is no hop away, by a way no higher than its lowest hop. Values are for the settled form unless they say otherwise. A vacancy lies at that O site of the perfect film which is left over when all O are matched to those by the least movement, so it can move while trapped electrons stay on some of the same metals. An ionised one often settles at another site, and its main level then includes that move. Annealing, which wasn't done, would let an ionised one find lower sites and the glass close up further about it, and so raise its levels. Where no other start held two electrons, some moved metals or an O by 1 to 3 Å to make room for them, and how fast such a form arises is unknown. A hop moves an O or H by over 1.5 Å to another site, or changes what an H is bonded to. It keeps any trapped electrons at every minimum and saddle on its way, and in r²SCAN has a barrier back of at least 0.15 eV. Its barrier is r²SCAN's highest saddle over the start, with no zero-point energy or correction for images. Where it has several, those within 0.1 eV of that one were tested too, and some lower ones, as where its prefactor is large. Its rate adds the waiting time over any of them that lengthens the wait by a quarter or more in some method. An untested one may still be the slowest. A rate is along that one way, and counts no time in any minimum but the start. A hop's end may fall further. A single hop may be undone, so these aren't the activation energies of diffusion. Climbing-image nudged elastic bands (NEBs) ran towards the likeliest neighbouring minima. A saddle was sought at each hump, and any that converged was relaxed down both sides, until saddles, or NEBs with no hump, joined the two ends, or a few rounds had run. The lowest hops found are given, with each sort of end in turn. Rates are from harmonic transition-state theory with quantum modes and no thermal expansion, times Skodje and Truhlar's tunnelling factor for a parabolic barrier. A prefactor is one saddle's rate divided by exp(−barrier/kT), so it includes the zero-point energy, which the barrier leaves out. Every method's rate has r²SCAN's prefactor, in which any other mode within 15 cm⁻¹ of zero counts as 15. The modes are the whole cell's, at the lower cutoff. Structures and charges are r²SCAN's. A metal counts as bonded to O and to H within 2.65 and 2.45 Å for In and 2.15 and 1.95 Å for Si. A bond to O is broken or made if it passes that by 0.15 Å on both sides. Coordinates are in Å from the O, the vacant site, the H or the middle of two H.", "film's_making": "The film is modelled by 6 cubic and periodic cells of 155 atoms, with no surface and no hydrogen of their own. They're fully oxidised (In at +3, Si at +4), so no cation dopes them, and they have no carriers. A learned potential cooled each from a melt, at 30 K/ps from 1,900 to 700 K, at no pressure. Its cations began mixed at random, and cells so small can't show whether they would separate. r²SCAN relaxed the cells to zero pressure, though a cube keeps a shear stress, mostly of 1 to 2 GPa, and aged them: it put a vacancy (neutral, and +2) or a proton at each O, or a hydride beside each metal atom, relaxed, undid that and relaxed again, and kept forms that were over 0.04 eV lower with no O–O or metal–metal bond. A wider search can still find lower ones. A sputtered or ALD film isn't made so, and its structure may differ.", "known_errors": "A random sample of defects was repeated, across some tens of amorphous oxides of In or Sn with various other cations. At the same structures, 55 r²SCAN barriers differed in VASP by 0.04 eV (root mean square; 5% of their mean). Against the RPA at the same structures, 227 barriers differed by 14% of their mean in r²SCAN, 8% in HSE06, 7% in DD-PBE0 and 18% in HISS (root mean squares). On average r²SCAN's were 7% lower, and HISS's 7% higher. The following tests are of the same methods in amorphous In–Ga–Zn oxides, and not in this film. At 34 sites r²SCAN's search was repeated with twice the effort and another seed. Of their 50 lowest barriers, 37 stayed within 0.05 eV. The rest moved by a median of 24%, and three several-fold, mostly as the defect began in another form. At the full cutoff and with opposite finite differences, 12 hops' r²SCAN prefactors moved by 0.08 of a decade (root mean square; 20%), but the harmonic approximation itself wasn't tested. Converged again in cells eight times as large, in r²SCAN at the lower cutoff, 61 barriers moved by 0.10 eV (root mean square; 12% of their mean), and most where the defect rearranges the film widely. Nine more had saddles whose filled level lay over r²SCAN's conduction edge or within 0.3 eV of it, and at least four of those ionised. Even with their electrons kept at the defect, the nine fell by 25% on average (17% in HSE06 at those structures), and two by over 75%. ", "lab_check": "Nothing that this method gives for defects in this film has been checked against measurements. Against six measured amorphous oxides with Sn or Mg, HSE06's gaps were on average 31% too narrow, and HISS's and DD-PBE0's 12 and 15% off (root mean squares). What follows is of the same method in oxides of In, Ga and Zn alone. We found no measured barrier or rate that is known to be this defect's, so these values are unchecked. Models of films' anneals and transistors' drift that were built on like calculations have missed their tests against measurements.", "cell": {"atoms": "In50 Si10 O95", "side_Å": 12.6, "film's_density_g/cm³": 6.14}, "site": "cell 1, site 109 (In4), an O that was chosen at random, apart from its cell's others", "charges": [{"charge": "+2", "start": {"vacant_O_site_in_the_perfect_film": {"its_metals_(and_how_many_O_each_has)": "In at 2.05 Å (5 O), In at 2.18 Å (6 O), In at 2.30 Å (6 O), In at 2.44 Å (7 O)", "Bader_charge_e": -1.27, "electron's_potential_energy_over_the_mean_at_O_eV": -0.18}}, "search": "13 relaxations at neighbouring places, 32 NEBs and 32 saddles", "hops": [{"hop": "the vacancy moves", "saddles_on_the_way": 1, "film's_change": {"furthest_move": "O by 2.23 Å", "move_over_0.5_Å": "10 O and 5 In", "bonds_broken": "8 In–O", "bonds_made": "9 In–O"}, "saddle": {"its_unstable_mode_moves_most": "O", "moving_O's_metals": "In at 2.01 Å (6 O), In at 2.11 Å (6 O), In at 2.20 Å (6 O)", "atoms_within_3.5_Å_of_the_moving_O_xyz": "O 0.00 0.00 0.00; In 1.20 -1.57 -0.38; In 0.38 2.07 0.11; In -2.17 -0.07 0.29; O -1.73 1.82 -0.82; O -1.56 0.85 2.06; O -0.54 -2.36 -1.45; In 0.21 0.06 2.91; O 1.54 1.55 2.01; O 3.00 -0.46 0.09; O -2.63 -0.66 -1.71; O -0.26 -2.91 1.32; O 2.49 2.17 -0.74; O 1.49 -1.56 2.67; In -1.80 0.91 -2.84", "imaginary_wavenumber_cm⁻¹": 59}, "end": {"metals_about_the_emptied_site": "In4"}, "end_over_the_start_eV": {"r²SCAN": -0.88, "HSE06": -0.84, "DD-PBE0": -0.82, "HISS": -0.78, "HSE06, relaxed": -0.83}, "barrier_eV": {"r²SCAN": 0.78, "HSE06": 0.77, "DD-PBE0": 0.78, "HISS": 0.8}, "barrier's_range_across_methods": {"eV": 0.03, "percent_of_their_mean": 4}, "zero-point_change_eV": -0.02, "rates": {"100 °C": {"prefactor_THz": 38.0, "log10_of_the_rate_per_second": {"r²SCAN": 3.1, "HSE06": 3.2, "DD-PBE0": 3.1, "HISS": 2.8}, "range_in_decades": 0.4}, "250 °C": {"prefactor_THz": 39.0, "log10_of_the_rate_per_second": {"r²SCAN": 6.1, "HSE06": 6.2, "DD-PBE0": 6.1, "HISS": 5.9}, "range_in_decades": 0.3}, "400 °C": {"prefactor_THz": 40.0, "log10_of_the_rate_per_second": {"r²SCAN": 7.8, "HSE06": 7.8, "DD-PBE0": 7.8, "HISS": 7.6}, "range_in_decades": 0.2}}, "notes": ["At the saddle, a run in relaxed HSE06 failed."]}, {"hop": "the vacancy moves", "saddles_on_the_way": 3, "film's_change": {"furthest_move": "O by 3.20 Å", "move_over_0.5_Å": "11 O and 8 In", "bonds_broken": "11 In–O", "bonds_made": "9 In–O"}, "saddle": {"its_unstable_mode_moves_most": "O", "moving_O's_metals": "In at 2.03 Å (4 O), In at 2.04 Å (5 O)", "atoms_within_3.5_Å_of_the_moving_O_xyz": "O 0.00 0.00 0.00; In 0.39 0.81 -1.82; In -1.12 -1.49 0.82; O 0.59 2.47 0.82; In -1.43 1.97 1.28; In 2.74 -0.79 -0.07; O -2.13 -0.02 1.91; O -0.41 -2.17 -1.86; O 2.40 0.40 -1.69; O 0.11 -3.07 1.56; O -2.57 -2.26 -0.47", "imaginary_wavenumber_cm⁻¹": 136}, "end": {"metals_about_the_emptied_site": "In4"}, "end_over_the_start_eV": {"r²SCAN": -0.12, "HSE06": -0.15, "DD-PBE0": -0.13, "HISS": -0.1, "HSE06, relaxed": -0.17}, "barrier_eV": {"r²SCAN": 1.0, "HSE06": 0.94, "DD-PBE0": 0.96, "HISS": 0.99, "HSE06, relaxed": 0.91}, "barrier's_range_across_methods": {"eV": 0.09, "percent_of_their_mean": 9}, "zero-point_change_eV": -0.02, "other_saddles_that_slow_it": [{"over_r²SCAN's_highest_eV": {"r²SCAN": -0.06, "HSE06": 0.1, "DD-PBE0": 0.11, "HISS": 0.23}, "imaginary_wavenumber_cm⁻¹": 138, "zero-point_change_eV": -0.04, "prefactor_THz": {"100 °C": 110.0, "250 °C": 100.0, "400 °C": 100.0}}], "rates": {"100 °C": {"prefactor_THz": 160.0, "log10_of_the_rate_per_second": {"r²SCAN": 0.6, "HSE06": 0.0, "DD-PBE0": -0.4, "HISS": -2.4, "HSE06, relaxed": 0.4}, "range_in_decades": 3.0}, "250 °C": {"prefactor_THz": 170.0, "log10_of_the_rate_per_second": {"r²SCAN": 4.5, "HSE06": 4.0, "DD-PBE0": 3.7, "HISS": 2.3, "HSE06, relaxed": 4.3}, "range_in_decades": 2.2}, "400 °C": {"prefactor_THz": 180.0, "log10_of_the_rate_per_second": {"r²SCAN": 6.6, "HSE06": 6.2, "DD-PBE0": 6.0, "HISS": 4.9, "HSE06, relaxed": 6.4}, "range_in_decades": 1.7}}, "notes": ["Its rates count the other saddle given too, while the barrier and the prefactor beside them are those of r²SCAN's highest alone. A height over it is from single points at both saddles, as the search left them, with spin tested only at a narrow gap. Relaxed HSE06 takes HSE06's."]}, {"hop": "the vacancy moves", "saddles_on_the_way": 3, "film's_change": {"furthest_move": "O by 2.62 Å", "move_over_0.5_Å": "8 O, 8 In and 1 Si", "bonds_broken": "12 In–O", "bonds_made": "11 In–O"}, "saddle": {"its_unstable_mode_moves_most": "O", "moving_O's_metals": "In at 2.02 Å (5 O), In at 2.10 Å (6 O), In at 2.50 Å (5 O)", "atoms_within_3.5_Å_of_the_moving_O_xyz": "O 0.00 0.00 0.00; In -1.07 -0.23 -1.70; In 1.06 0.97 1.53; In -1.46 -1.22 1.63; O 0.59 -1.15 2.17; O -2.18 -1.57 -0.30; O 0.75 2.86 0.37; In 1.49 -2.46 0.77; O -0.93 1.92 -2.14; In -1.21 3.04 -0.37; O -0.13 -3.30 -0.32; O 3.06 1.25 0.76; O 3.09 -1.39 0.11; In 3.09 0.01 -1.45", "imaginary_wavenumber_cm⁻¹": 138}, "end": {"metals_about_the_emptied_site": "In4"}, "end_over_the_start_eV": {"r²SCAN": -0.23, "HSE06": -0.27, "DD-PBE0": -0.26, "HISS": -0.27, "HSE06, relaxed": -0.31}, "barrier_eV": {"r²SCAN": 1.38, "HSE06": 1.26, "DD-PBE0": 1.26, "HISS": 1.21, "HSE06, relaxed": 1.24}, "barrier's_range_across_methods": {"eV": 0.17, "percent_of_their_mean": 13}, "zero-point_change_eV": 0.01, "rates": {"100 °C": {"prefactor_THz": 4.5, "log10_of_the_rate_per_second": {"r²SCAN": -5.9, "HSE06": -4.4, "DD-PBE0": -4.4, "HISS": -3.7, "HSE06, relaxed": -4.1}, "range_in_decades": 2.2}, "250 °C": {"prefactor_THz": 5.2, "log10_of_the_rate_per_second": {"r²SCAN": -0.5, "HSE06": 0.6, "DD-PBE0": 0.5, "HISS": 1.1, "HSE06, relaxed": 0.8}, "range_in_decades": 1.6}, "400 °C": {"prefactor_THz": 5.6, "log10_of_the_rate_per_second": {"r²SCAN": 2.4, "HSE06": 3.3, "DD-PBE0": 3.3, "HISS": 3.7, "HSE06, relaxed": 3.5}, "range_in_decades": 1.2}}}]}, {"charge": "0", "start": {"vacant_O_site_in_the_perfect_film": {"its_metals_(and_how_many_O_each_has)": "In at 2.05 Å (5 O), In at 2.18 Å (6 O), In at 2.30 Å (6 O), In at 2.44 Å (7 O)", "Bader_charge_e": -1.27, "electron's_potential_energy_over_the_mean_at_O_eV": -0.18}, "trapped_electrons": {"of_the_highest_filled_level": "In with 3 O has 28% (and gains 0.77 e), In with 5 O has 13% (and gains 0.33 e)", "closest_of_those_metals": "In–In at 3.15 Å, against 3.75 in the perfect film"}}, "search": "14 relaxations at neighbouring places, 16 NEBs and 15 saddles", "ionising": "It can give electrons to the conduction band. In r²SCAN the lowest such way found has its top 0.92 eV over the start. That is only an upper bound, and has no rate, since the band lies well over its true edge at this k-point. That way is lower than any hop that was found at this charge, so in r²SCAN it would probably ionise first.", "hops": [{"hop": "the vacancy moves", "saddles_on_the_way": 1, "film's_change": {"furthest_move": "O by 3.40 Å", "move_over_0.5_Å": "1 O", "bonds_broken": "3 In–O", "bonds_made": "3 In–O"}, "saddle": {"its_unstable_mode_moves_most": "O", "moving_O's_metals": "In at 2.04 Å (5 O), In at 2.06 Å (4 O), In at 2.28 Å (7 O)", "atoms_within_3.5_Å_of_the_moving_O_xyz": "O 0.00 0.00 0.00; In -0.76 -1.70 0.84; In 0.43 0.52 -1.95; In -1.00 1.69 1.15; O 1.02 2.35 0.76; O -1.87 -0.32 1.90; O 2.48 0.16 -1.68; O 0.04 -2.21 -2.05; O -2.07 -2.47 -0.56; O 0.03 1.32 3.16; In 3.30 -0.93 -0.16; O -3.08 1.59 0.32", "imaginary_wavenumber_cm⁻¹": 129}, "end": {"trapped_electrons": {"of_the_highest_filled_level": "In with 4 O has 27% (and gains 0.81 e), In with 5 O has 5% (and gains 0.12 e)", "closest_of_those_metals": "In–In at 3.62 Å, against 3.75 in the perfect film"}, "metals_about_the_emptied_site": "In4"}, "end_over_the_start_eV": {"r²SCAN": 0.3, "HSE06": 0.31, "DD-PBE0": 0.33, "HISS": 0.39, "HSE06, relaxed": 0.34}, "barrier_eV": {"r²SCAN": 1.67, "HSE06": 1.71, "DD-PBE0": 1.83, "HISS": 1.99, "HSE06, relaxed": 1.76}, "barrier's_range_across_methods": {"eV": 0.31, "percent_of_their_mean": 17}, "zero-point_change_eV": 0.01, "rates": {"100 °C": {"prefactor_THz": 14.0, "log10_of_the_rate_per_second": {"DD-PBE0": -11.5}}, "250 °C": {"prefactor_THz": 16.0, "log10_of_the_rate_per_second": {"DD-PBE0": -4.4}}, "400 °C": {"prefactor_THz": 17.0, "log10_of_the_rate_per_second": {"DD-PBE0": -0.4}}}, "notes": ["At the saddle, in r²SCAN, HSE06, HISS and relaxed HSE06, the highest filled level lies over the conduction edge or within 0.3 eV of it, so in a larger cell the band may take its electrons.", "At the saddle, the program warns of gap_may_close in HSE06 and relaxed HSE06."]}], "notes": ["The search went on past any minimum in which its electrons stayed on the same two metals, or in the same lone pair of a Sn, Sb or Ge, and counted that as its own site."]}], "note_on_the_runs": "A run of rough relaxations has up to four, with the time of all and the steps of the longest.", "run_times": ["rough r²SCAN relaxations of a search, in our DFT code, 8 runs (154 atoms): 199 to 532 s each on 4 vCPUs (AMD EPYC).", "rough r²SCAN bands, with their saddles and descents, in our DFT code, 48 runs (154 atoms): 140 to 4,008 s each on 4 vCPUs (AMD EPYC, Intel Xeon).", "r²SCAN saddle search and single point, in our DFT code, 5 runs (154 atoms): 222 to 425 s each on 8 vCPUs (AMD EPYC, Intel Xeon).", "single points in HSE06, DD-PBE0, HISS, with the search for lower states, in our DFT code, 8 runs (154 atoms): 34 to 93 s each on one H100.", "r²SCAN relaxation and single point, in our DFT code, 4 runs (154 atoms): 160 to 183 s each on 8 vCPUs (AMD EPYC).", "HSE06 relaxation and single point, in our DFT code, 4 runs (154 atoms): 20 to 23 s each on one H100.", "the whole cell's rough r²SCAN force constants, by finite differences, in our DFT code, 8 runs (154 atoms): 124 to 168 s each on one H100.", "HSE06 saddle search and single point, in our DFT code, 3 runs (154 atoms): 26 to 33 s each on one H100.", "single points in r²SCAN, HSE06, DD-PBE0, HISS, with the search for lower states, in our DFT code, 3 runs (154 atoms): 35 to 82 s each on one H100."]}